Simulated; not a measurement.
{"reaction": "RuH2(PF3)4 + H → RuH(PF3)4 + H2", "what": "Abstraction in the gas: H takes H from Ru.", "about": "One reaction of two uncharged molecules in the gas. The first is a precursor for atomic layer or chemical vapour deposition, a fragment of one or the product of its earlier exchanges, and the other a co-reactant, etchant, by-product or radical that it may meet. Such reactions run where doses overlap, and are only analogues of those on a surface. The reaction was listed by rule, so the same pair may react faster in another way, and its molecules may never have been made. Each is taken as a monomer, though some, such as BH3 and many of Al's, dimerise. Formulas show which atoms are joined, and no multiple bonds.", "method": {"program": "PySCF 2.15.1, in Gaussian basis sets with density fitting. Elements beyond Kr have scalar-relativistic core potentials, and lighter ones no relativity.", "search": "The learned potential OrbMol-v2 searched each molecule's shapes, conformers and spins. It sought the path from random guesses with the bonds half made, and by drawing the free molecules together, and followed each saddle down on both sides. Isomers of one complex are taken to interconvert freely.", "structures": "The lowest few forms of each molecule and the lowest path's saddles were relaxed in ωB97X-D3(BJ), in def2-TZVP with def2-SVP on C and H. So were that path's intermediates, and the reactants' complex and the deepest one where the potential binds them by over 34 kJ/mol, in one whole spin. That functional also gave the harmonic vibrations (by finite differences), the dipoles, the Mayer bond orders and the Hirshfeld charges, whose free atoms are spherical, spin-restricted Hartree–Fock ones.", "energies": "Single points on those structures in def2-TZVPD, with no counterpoise correction. ωB97M-V is the main method, and each molecule has the spin that is lowest in it. Open shells are unrestricted, and so is a singlet saddle, pair's complex or molecule with a partly filled d shell, where ωB97X-D3(BJ) finds that lower. Those states were tested for stability only in that functional, from which the others start. The d⁰ molecules of Cr, Ru and Os were tested too, unless a doubt says otherwise, but are taken as open shells only where all four functionals prefer that by 8 kJ/mol or more, since exact exchange favours it. Other singlet molecules are restricted and untested. r²SCAN has no exact exchange, and usually puts barriers too low. Spin–orbit coupling is left out, but for the levels of free O, OH and halogen atoms, which are from separate first-order PBE0 runs in our DFT code.", "thermal_terms": "Ideal gases at 1 bar, of rigid rotors with unscaled harmonic vibrations, each in one conformer. The entropy of modes under about 100 cm⁻¹ is damped by Grimme's formula. All the methods share these terms.", "rates": "Transition-state theory from the free reactants over each saddle, with Eckart's tunnelling. That is in series with their meeting, as hard spheres 5 Å across, and with the products' parting, by detailed balance with such a meeting (or for a single product, with its falling apart at kT/h). They're forward rates, in the limit of high pressure, with any complex in a steady state. An error of 10 kJ/mol changes one eightfold at 300 °C. The shared entropies' error can be tenfold too, and isn't in the spread."}, "known_errors": ["Against measurements on small molecules, ωB97M-V missed three of our five marks. Its reaction enthalpies are off by 7 kJ/mol on average (8%) in 27 cases with no transition metal, which passed, and by 20 (24%) in 14 with one, which missed. Its 16 rates of abstraction are off threefold on average, which passed. Its 12 other rates are off twentyfold, and their changes between like cases by 106%, which missed. The worst are its only two of transition metals: Ti(NMe2)4 with NH3 is ten million times too slow, for no known reason, and Fe(CO)4 with H2, which changes spin, 20,000 times too fast. Its 20 activation energies are off by 7 kJ/mol (42%), which missed. In that order CCSD(T), which lacks that Ti case, is off by 6%, 16%, elevenfold, eightfold and 21%. Four more cases have no calculated rate. Nearly all the rates are of silanes and germanes, and none is of Mo, W, Ru, Rh or Ir, nor of an exchange between centres, a silylation, an addition to an oxo or a transfer of O.", "In 47 random cases with a rate, most of them small, a separate search from other random starts gave one over ten times higher in 1 (2%), by 300,000 times, and over ten times lower in 2.", "DFT refines only the potential's lowest saddle for a stage, unless that fails. "], "molecules": {"RuH2(PF3)4": {"spin": "singlet", "reacting_bonds": ["Ru–H 1.63 Å, order 0.80"], "charges_e": ["Ru -0.03"], "dipole_D": 0.09, "symmetry_number": 2}, "H": {"spin": "doublet", "dipole_D": 0.0, "symmetry_number": 1}, "RuH(PF3)4": {"spin": "doublet", "charges_e": ["Ru -0.03"], "dipole_D": 0.43, "symmetry_number": 1}, "H2": {"spin": "singlet", "reacting_bonds": ["H–H 0.76 Å, order 1.00"], "dipole_D": 0.0, "symmetry_number": 2}}, "reaction_enthalpy_at_298_K_kJ_mol": {"ωB97M-V": -105.9, "PW6B95-D3(BJ)": -119.8, "PBE0-D3(BJ)": -108.7, "r²SCAN-D4": -115.7, "range": "13.9 kJ/mol, 12% of their mean size", "signs": "agree"}, "of_which_zero_point_kJ_mol": 4.0, "reaction_entropy_at_298_K_J_mol_K": 20.5, "ωB97M-V_reaction_free_energy_at_1_bar_kJ_mol": {"100 °C": -113.5, "200 °C": -115.6, "300 °C": -117.5, "400 °C": -119.4}, "paths": [{"whole_spin": "doublet", "tries": 80, "path": "The lowest found. A lower one may exist.", "stages": [{"saddle_between": "the reactants' complex and the products' complex, by descents in DFT", "imaginary_mode_cm-1": "462i", "enthalpy_over_the_free_reactants_at_298_K_kJ_mol": {"ωB97M-V": 3.4, "PW6B95-D3(BJ)": -2.5, "PBE0-D3(BJ)": -4.9, "r²SCAN-D4": -14.1, "range": "17.5 kJ/mol, of values near zero", "signs": "differ"}, "of_which_zero_point_kJ_mol": -0.1, "entropy_at_298_K_J_mol_K": -83.6, "parting": ["Ru–H 1.65 Å, order 0.74"], "forming": ["H–H 1.65 Å, order 0.06"], "charge_on_the_first_reactants_atoms_e": -0.01, "spin_on_them": 0.17, "structure_Å": "Ru 0.00 0.00 0.00; F 3.25 -0.04 0.39; P 2.10 -0.05 -0.66; F 2.61 -1.23 -1.55; F 2.59 1.12 -1.55; F -2.20 2.27 -0.59; P -2.02 0.88 0.07; F -2.70 1.19 1.44; F -3.20 0.14 -0.61; F 0.46 0.83 3.14; P 0.28 -0.38 2.17; F 1.48 -1.24 2.66; F -0.85 -1.12 2.96; F 0.39 -3.25 -0.08; P -0.55 -2.08 -0.53; F -0.69 -2.48 -2.03; F -1.90 -2.68 -0.01; H 0.41 1.58 0.25; H -0.18 0.44 -1.56; H 0.84 3.15 0.55"}], "lowest_complexes_found": [{"what": "the reactants' complex", "enthalpy_over_the_free_reactants_at_298_K_kJ_mol": {"ωB97M-V": -0.3, "PW6B95-D3(BJ)": -1.3, "PBE0-D3(BJ)": -0.5, "r²SCAN-D4": -0.8, "range": "1.0 kJ/mol, of values near zero", "signs": "too near zero to tell"}, "entropy_at_298_K_J_mol_K": -55.4, "parting": ["Ru–H 1.63 Å, order 0.80"], "forming": ["H–H 3.17 Å, order 0.00"], "charge_on_the_first_reactants_atoms_e": -0.01, "spin_on_them": 0.02}]}], "rates": {"°C": [100, 200, 300, 400], "log10_rate_constant_cm3_per_molecule_and_s": {"ωB97M-V": [-11.2, -11.0, -10.8, -10.7], "PW6B95-D3(BJ)": [-10.6, -10.5, -10.4, -10.3], "PBE0-D3(BJ)": [-10.1, -10.1, -10.1, -10.1], "r²SCAN-D4": [-9.0, -9.2, -9.3, -9.4], "range": [2.2, 1.8, 1.5, 1.3]}, "ωB97M-V_log10_chance_per_collision": [-2.6, -2.4, -2.3, -2.2], "ωB97M-V_limited_at_300_°C_by": "a saddle", "ωB97M-V_tunnelling_factor_at_the_highest_saddle": [1.1, 1.1, 1.1, 1.0]}, "run_times": ["search over shapes, conformers and spins, with the learned potential OrbMol-v2, 3 runs (2 to 19 atoms): 12 to 60 s each on 4 vCPUs (Intel Xeon).", "ωB97X-D3(BJ) relaxations and vibrations, and single points in four functionals, in PySCF, 2 runs (18 to 19 atoms): 6,069 to 13,143 s each on 32 vCPUs (AMD EPYC).", "ωB97X-D3(BJ) relaxations and vibrations, and single points in four functionals, in PySCF, 2 runs (1 to 2 atoms): 3 to 8 s each on 4 vCPUs (AMD EPYC).", "search for a reaction's path, with the learned potential OrbMol-v2 (20 atoms): 525 s on 16 vCPUs (AMD EPYC).", "ωB97X-D3(BJ) single points along a path, and a saddle search from its top, in PySCF (20 atoms): 46,164 s on 32 vCPUs (AMD EPYC).", "ωB97X-D3(BJ) relaxation of a complex, its vibrations, and single points in four functionals, in PySCF (20 atoms): 11,304 s on 32 vCPUs (AMD EPYC)."]}